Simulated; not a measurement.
{"subject": "Diffusion of the Si vacancy along the Σ11 (113)[1-10] symmetric tilt boundary of NiSi2 (fluorite)", "series": ["Vacancies, alone or with a guest, diffusing along the Σ11 (113)[1-10] symmetric tilt boundary of NiSi2 (fluorite), in which the moving element changes", "Diffusion of the Si vacancy along grain boundaries of NiSi2 (fluorite), in which the boundary changes"], "method": "Plane-wave PAW r²SCAN, at a cutoff of 480 eV, with no spin–orbit coupling, zero-point energy, tunnelling or entropy. The periodic cell has 126 sites and one defect, 8.5 Å from its images. Its size is fixed, as are the atoms at its second boundary, 11.7 Å away. The perfect crystal's cell has 96 sites, and meshes that are about as dense. A learned potential proposed the defect's forms and the hops between them, some of several atoms at once, within about 4.5 Å of the boundary. An optimiser of ours then relaxed on r²SCAN's forces the forms that might be lowest, and the forms and saddles of the lowest routes, aiming at 0.03 eV/Å, on 5 k-points and with a Gaussian smearing of 0.25 eV. Those runs had no spin. Hops in which atoms pass from site to site in a ring round the cell, or that take an antisite about half its width from the rest of the defect, were left out. Each relaxed hop was traced from end to end, in steps that move no atom by more than about 1 Å, so a short one may have no points but its ends and its top. No frequencies were calculated. Each energy is a single point on 35 k-points, with a search for lower electronic states, extrapolated from a smearing of 0.15 eV. There the program solves a few k-points and interpolates to the rest, and the search's trials take a coarser mesh. The other methods are such single points on r²SCAN's deciding structures, on 35 k-points, scaled to their own volume of NiSi2: PBEsol (360 eV, lengths × 1.0007) and RPBE (360 eV, lengths × 1.0174). Lengths, charges and moments are r²SCAN's. A route is a chain of hops that carries the defect on without end, at least partly along the named direction, and its migration barrier is its highest point over that defect's lowest form. Either element could hop into the vacancy, making antisites near it (up to three in the search's starts), so the defect is any such group that lacks one Si atom, and it travels whole. Routes that need a second vacancy are left out. The clean boundary has the crystal's composition, and a strongly bound defect may mean that a real one doesn't. Each migration barrier counts from the lowest state in its own cell, so where the boundary binds the mover it can have a higher one than the crystal and still carry more.", "known_errors": "In random cases without a gap, a second search, twice as hard and on another potential, changed the easiest direction's value by 0.03 eV on average (2% of the mean value), and by over 0.1 eV in 4 of 32, and the other direction's by 0.02 eV on average (1% of the mean value), and by over 0.1 eV in 3 of 32. In tests, mostly of metals' grain boundaries, a new search in a cell of about twice the area changed the easiest direction's value by 0.15 eV on average (8% of the mean value), and by over 0.1 eV in 7 of 12, and the other direction's by 0.13 eV on average (6% of the mean value), and by over 0.1 eV in 3 of 11. One ordered boundary or interface at 0 K isn't a real one, which is more disordered and has many routes. ", "lab_check": "Too few measurements could be compared to pass or fail our migration barriers in conducting compounds. The mean error of r²SCAN was 1.56 eV for 3 loosely measured activation energies of guests in films of TiN (205% of their size, with all of ours too high). Such measurements disagree widely, and a film may have open gaps between its grains.", "clean_boundary": {"method": "r²SCAN", "crystal": "fluorite", "sigma": 11, "disorientation_deg": 50.48, "energy_J_m2": 0.734, "excess_volume_A": 0.31, "work_of_separation_J_m2": 2.15, "roomiest_hole_radius_A": 2.31, "roomiest_hole_radius_in_the_bulk_A": 2.33, "repeat_in_coincidence_cells": 1, "found_by": "A search of 2,707 trials on interatomic potentials, ranked by the learned PET-MAD, varied the grains' slide, the boundary's number of atoms and its repeat, at the crystal's composition. r²SCAN relaxed the lowest candidates, and this is the lowest of those that ended soundly, or the simplest that ties with it.", "parted_faces": "That work of separation is to the faces that its cut leaves. "}, "in_the_perfect_crystal": [{"defect": "the Si vacancy", "searched": {"PET-MAD": {"starts": 70, "forms": 37, "paths": 24}, "r²SCAN": {"forms": 8, "paths": 1, "further_tops_looked_at": 1}}, "forms": [{"form": "A", "emptiest_Si_site_before_it_was_emptied": {"neighbours_A": {"Ni": [2.33, 2.33, 2.33, 2.33], "Si": [2.69, 2.69, 2.69, 2.69, 2.69, 2.69]}, "next_atom_beyond_those_A": 3.81, "Voronoi_volume_A3": 14.0}, "nearest_atom_to_that_site_now_A": 2.43, "over_the_lowest_form_eV": {"r²SCAN": 0.0}}, {"form": "B", "antisites": ["Ni on Si, 2.3 Å from the empty site"], "element_of_the_empty_site": "Ni", "emptiest_Ni_site_before_it_was_emptied": {"neighbours_A": {"Si": [2.33, 2.33, 2.33, 2.33, 2.33, 2.33, 2.33, 2.33]}, "next_atom_beyond_those_A": 3.81, "Voronoi_volume_A3": 11.0}, "nearest_atom_to_that_site_now_A": 2.1, "over_the_lowest_form_eV": {"r²SCAN": 0.95}}, {"form": "C", "antisites": ["Ni on Si, 4.7 Å from the empty site", "Si on Ni, 2.3 Å from the empty site"], "element_of_the_empty_site": "Si", "emptiest_Si_site_before_it_was_emptied": {"neighbours_A": {"Ni": [2.33, 2.33, 2.33, 2.33], "Si": [2.69, 2.69, 2.69, 2.69, 2.69, 2.69]}, "next_atom_beyond_those_A": 3.81, "Voronoi_volume_A3": 14.0}, "nearest_atom_to_that_site_now_A": 2.1, "over_the_lowest_form_eV": {"r²SCAN": 1.11}}, {"form": "D", "antisites": ["Ni on Si, 3.8 Å from the empty site", "Si on Ni, 2.3 Å from the empty site"], "element_of_the_empty_site": "Si", "emptiest_Si_site_before_it_was_emptied": {"neighbours_A": {"Ni": [2.33, 2.33, 2.33, 2.33], "Si": [2.69, 2.69, 2.69, 2.69, 2.69, 2.69]}, "next_atom_beyond_those_A": 3.81, "Voronoi_volume_A3": 14.0}, "nearest_atom_to_that_site_now_A": 2.18, "over_the_lowest_form_eV": {"r²SCAN": 1.43}}, {"form": "E", "antisites": ["Ni on Si, 4.5 Å from the empty site"], "element_of_the_empty_site": "Ni", "emptiest_Ni_site_before_it_was_emptied": {"neighbours_A": {"Si": [2.33, 2.33, 2.33, 2.33, 2.33, 2.33, 2.33, 2.33]}, "next_atom_beyond_those_A": 3.81, "Voronoi_volume_A3": 11.0}, "nearest_atom_to_that_site_now_A": 2.18, "over_the_lowest_form_eV": {"r²SCAN": 1.55}}, {"form": "F", "antisites": ["Ni on Si, 2.7 Å from the empty site", "Si on Ni, 2.3 Å from the empty site"], "element_of_the_empty_site": "Si", "emptiest_Si_site_before_it_was_emptied": {"neighbours_A": {"Ni": [2.33, 2.33, 2.33, 2.33], "Si": [2.69, 2.69, 2.69, 2.69, 2.69, 2.69]}, "next_atom_beyond_those_A": 3.81, "Voronoi_volume_A3": 14.0}, "nearest_atom_to_that_site_now_A": 1.91, "over_the_lowest_form_eV": {"r²SCAN": 1.82}}, {"form": "G", "antisites": ["Ni on Si, 4.7 Å from the empty site", "Si on Ni, 2.3 Å from the empty site"], "element_of_the_empty_site": "Si", "emptiest_Si_site_before_it_was_emptied": {"neighbours_A": {"Ni": [2.33, 2.33, 2.33, 2.33], "Si": [2.69, 2.69, 2.69, 2.69, 2.69, 2.69]}, "next_atom_beyond_those_A": 3.81, "Voronoi_volume_A3": 14.0}, "nearest_atom_to_that_site_now_A": 2.2, "over_the_lowest_form_eV": {"r²SCAN": 1.86}}, {"form": "H", "antisites": ["Ni on Si, 4.7 Å from the empty site", "Si on Ni, 4.5 Å from the empty site"], "element_of_the_empty_site": "Si", "emptiest_Si_site_before_it_was_emptied": {"neighbours_A": {"Ni": [2.33, 2.33, 2.33, 2.33], "Si": [2.69, 2.69, 2.69, 2.69, 2.69, 2.69]}, "next_atom_beyond_those_A": 3.81, "Voronoi_volume_A3": 14.0}, "nearest_atom_to_that_site_now_A": 2.42, "over_the_lowest_form_eV": {"r²SCAN": 1.96}}], "main_hops": [{"hop": 1, "between_forms": ["A", "A"], "atoms_that_move_A": [["Si", 2.5]], "Si_at_the_top": {"neighbours_A": {"Ni": [2.12, 2.12]}, "next_atom_beyond_those_A": 2.82, "Voronoi_volume_A3": 17.5, "Bader_charge_e": 0.7}, "top_over_its_two_ends_eV": {"r²SCAN": [1.38, 1.38]}, "top_over_the_lowest_form_eV": {"r²SCAN": 1.38}}], "lowest_route_in_any_direction": {"hops_in_a_repeat": 2, "repeat_A": 3.8, "highest_hop": 1, "migration_barrier_eV": {"r²SCAN": 1.38, "PBEsol": 1.25, "RPBE": 1.2}}}], "at_the_boundary": [{"defect": "the Si vacancy", "searched": {"PET-MAD": {"starts": 788, "forms": 261, "paths": 1074}, "r²SCAN": {"forms": 19, "paths": 13, "further_tops_looked_at": 37}}, "forms": [{"form": "A", "emptiest_Si_site_before_it_was_emptied": {"height_A": 0.0, "neighbours_A": {"Ni": [2.37, 2.37, 2.4], "Si": [2.4, 2.45, 2.66, 2.66]}, "next_atom_beyond_those_A": 3.23, "Voronoi_volume_A3": 14.8}, "nearest_atom_to_that_site_now_A": 1.69, "host_atoms_well_off_their_sites": 1, "over_the_lowest_form_eV": {"r²SCAN": 0.0}}, {"form": "B", "emptiest_Si_site_before_it_was_emptied": {"height_A": 0.0, "neighbours_A": {"Ni": [2.29, 2.29, 2.5], "Si": [2.4, 2.45, 2.54, 2.54]}, "next_atom_beyond_those_A": 3.35, "Voronoi_volume_A3": 15.3}, "nearest_atom_to_that_site_now_A": 1.54, "host_atoms_well_off_their_sites": 4, "over_the_lowest_form_eV": {"r²SCAN": 0.42}}, {"form": "C", "emptiest_Si_site_before_it_was_emptied": {"height_A": 0.0, "neighbours_A": {"Ni": [2.29, 2.29, 2.5], "Si": [2.4, 2.45, 2.54, 2.54]}, "next_atom_beyond_those_A": 3.35, "Voronoi_volume_A3": 15.3}, "nearest_atom_to_that_site_now_A": 2.16, "over_the_lowest_form_eV": {"r²SCAN": 0.42}}, {"form": "D", "emptiest_Si_site_before_it_was_emptied": {"height_A": 0.0, "neighbours_A": {"Ni": [2.29, 2.29, 2.5], "Si": [2.4, 2.45, 2.54, 2.54]}, "next_atom_beyond_those_A": 3.35, "Voronoi_volume_A3": 15.3}, "nearest_atom_to_that_site_now_A": 1.59, "host_atoms_well_off_their_sites": 2, "over_the_lowest_form_eV": {"r²SCAN": 0.53}}, {"form": "E", "antisites": ["Ni on Si, 4.6 Å from the empty site", "Si on Ni, 3.2 Å from the empty site"], "atoms_between_sites": ["Si", "Si", "Si", "Si"], "element_of_the_empty_site": "Si", "emptiest_Si_site_before_it_was_emptied": {"height_A": 0.0, "neighbours_A": {"Ni": [2.37, 2.37, 2.4], "Si": [2.4, 2.45, 2.66, 2.66]}, "next_atom_beyond_those_A": 3.23, "Voronoi_volume_A3": 14.8}, "nearest_atom_to_that_site_now_A": 1.62, "host_atoms_well_off_their_sites": 4, "over_the_lowest_form_eV": {"r²SCAN": 0.87}}, {"form": "F", "antisites": ["Ni on Si, 4.1 Å from the empty site", "Si on Ni, 2.4 Å from the empty site"], "atoms_between_sites": ["Si"], "element_of_the_empty_site": "Si", "emptiest_Si_site_before_it_was_emptied": {"height_A": 0.0, "neighbours_A": {"Ni": [2.37, 2.37, 2.4], "Si": [2.4, 2.45, 2.66, 2.66]}, "next_atom_beyond_those_A": 3.23, "Voronoi_volume_A3": 14.8}, "nearest_atom_to_that_site_now_A": 1.74, "host_atoms_well_off_their_sites": 1, "over_the_lowest_form_eV": {"r²SCAN": 0.88}}, {"form": "G", "antisites": ["Ni on Si, 4.5 Å from the empty site", "Si on Ni, 2.3 Å from the empty site"], "element_of_the_empty_site": "Si", "emptiest_Si_site_before_it_was_emptied": {"height_A": 0.0, "neighbours_A": {"Ni": [2.29, 2.29, 2.5], "Si": [2.4, 2.45, 2.54, 2.54]}, "next_atom_beyond_those_A": 3.35, "Voronoi_volume_A3": 15.3}, "nearest_atom_to_that_site_now_A": 1.82, "over_the_lowest_form_eV": {"r²SCAN": 0.94}}, {"form": "H", "antisites": ["Ni on Si, 3.8 Å from the empty site", "Si on Ni, 2.4 Å from the empty site"], "atoms_between_sites": ["Si"], "element_of_the_empty_site": "Si", "emptiest_Si_site_before_it_was_emptied": {"height_A": 0.0, "neighbours_A": {"Ni": [2.37, 2.37, 2.4], "Si": [2.4, 2.45, 2.66, 2.66]}, "next_atom_beyond_those_A": 3.23, "Voronoi_volume_A3": 14.8}, "nearest_atom_to_that_site_now_A": 1.94, "host_atoms_well_off_their_sites": 1, "over_the_lowest_form_eV": {"r²SCAN": 0.98}}, {"form": "I", "emptiest_Si_site_before_it_was_emptied": {"height_A": 1.33, "neighbours_A": {"Ni": [2.34, 2.35, 2.38, 2.41], "Si": [2.6, 2.66, 2.66, 2.74, 2.76]}, "next_atom_beyond_those_A": 3.23, "Voronoi_volume_A3": 14.8}, "nearest_atom_to_that_site_now_A": 2.36, "host_atoms_well_off_their_sites": 2, "over_the_lowest_form_eV": {"r²SCAN": 1.05}}, {"form": "J", "emptiest_Si_site_before_it_was_emptied": {"height_A": 2.09, "neighbours_A": {"Ni": [2.33, 2.34, 2.36, 2.38], "Si": [2.54, 2.6, 2.71, 2.74, 2.76, 2.85]}, "next_atom_beyond_those_A": 3.77, "Voronoi_volume_A3": 14.1}, "nearest_atom_to_that_site_now_A": 2.28, "over_the_lowest_form_eV": {"r²SCAN": 1.3}}, {"form": "K", "emptiest_Si_site_before_it_was_emptied": {"height_A": 2.09, "neighbours_A": {"Ni": [2.33, 2.34, 2.36, 2.38], "Si": [2.54, 2.6, 2.71, 2.74, 2.76, 2.85]}, "next_atom_beyond_those_A": 3.77, "Voronoi_volume_A3": 14.1}, "nearest_atom_to_that_site_now_A": 2.33, "host_atoms_well_off_their_sites": 2, "over_the_lowest_form_eV": {"r²SCAN": 1.4}}], "main_hops": [{"hop": 1, "between_forms": ["B", "A"], "atoms_that_move_A": [["Si", 1.53], ["Si", 0.86]], "Si_at_the_top": {"height_A": 0.01, "neighbours_A": {"Ni": [2.19, 2.2], "Si": [2.39]}, "next_atom_beyond_those_A": 2.84, "Voronoi_volume_A3": 16.9, "Bader_charge_e": 0.59}, "top_over_its_two_ends_eV": {"r²SCAN": [0.08, 0.5]}, "top_over_the_lowest_form_eV": {"r²SCAN": 0.5}}, {"hop": 2, "between_forms": ["A", "C"], "atoms_that_move_A": [["Si", 1.57]], "Si_at_the_top": {"height_A": 0.02, "neighbours_A": {"Ni": [2.19, 2.2], "Si": [2.4]}, "next_atom_beyond_those_A": 2.82, "Voronoi_volume_A3": 17.0, "Bader_charge_e": 0.58}, "top_over_its_two_ends_eV": {"r²SCAN": [0.5, 0.08]}, "top_over_the_lowest_form_eV": {"r²SCAN": 0.5}}, {"hop": 3, "between_forms": ["B", "C"], "atoms_that_move_A": [["Si", 1.07], ["Si", 1.07], ["Si", 0.99], ["Si", 0.91], ["Si", 0.9]], "Si_at_the_top": {"height_A": 0.0, "neighbours_A": {"Ni": [2.25, 2.25, 2.5], "Si": [2.43, 2.53, 2.53, 2.55]}, "next_atom_beyond_those_A": 3.32, "Voronoi_volume_A3": 15.3, "Bader_charge_e": 0.27}, "top_over_its_two_ends_eV": {"r²SCAN": [0.2, 0.19]}, "top_over_the_lowest_form_eV": {"r²SCAN": 0.62}}, {"hop": 4, "between_forms": ["I", "A"], "atoms_that_move_A": [["Si", 2.26]], "Si_at_the_top": {"height_A": 0.47, "neighbours_A": {"Ni": [2.22, 2.26], "Si": [2.4, 2.5]}, "next_atom_beyond_those_A": 2.81, "Voronoi_volume_A3": 16.5, "Bader_charge_e": 0.43}, "top_over_its_two_ends_eV": {"r²SCAN": [0.3, 1.35]}, "top_over_the_lowest_form_eV": {"r²SCAN": 1.35}}, {"hop": 5, "between_forms": ["K", "J"], "atoms_that_move_A": [["Si", 1.14], ["Si", 0.9]], "Si_at_the_top": {"height_A": 0.01, "neighbours_A": {"Ni": [2.23, 2.3, 2.46], "Si": [2.43, 2.47, 2.51]}, "next_atom_beyond_those_A": 2.9, "Voronoi_volume_A3": 15.1, "Bader_charge_e": 0.18}, "top_over_its_two_ends_eV": {"r²SCAN": [0.02, 0.12]}, "top_over_the_lowest_form_eV": {"r²SCAN": 1.42}}, {"hop": 6, "between_forms": ["J", "C"], "atoms_that_move_A": [["Si", 2.13]], "Si_at_the_top": {"height_A": 0.74, "neighbours_A": {"Ni": [2.24, 2.24]}, "next_atom_beyond_those_A": 2.58, "Voronoi_volume_A3": 17.0, "Bader_charge_e": 0.42}, "top_over_its_two_ends_eV": {"r²SCAN": [0.34, 1.22]}, "top_over_the_lowest_form_eV": {"r²SCAN": 1.64}}, {"hop": 7, "between_forms": ["K", "I"], "atoms_that_move_A": [["Si", 2.38]], "Si_at_the_top": {"height_A": 1.22, "neighbours_A": {"Ni": [2.23, 2.3]}, "next_atom_beyond_those_A": 2.61, "Voronoi_volume_A3": 17.1, "Bader_charge_e": 0.4}, "top_over_its_two_ends_eV": {"r²SCAN": [0.65, 1.01]}, "top_over_the_lowest_form_eV": {"r²SCAN": 2.05}}], "lowest_route_along_[1-10]": {"hops_in_a_repeat": 3, "repeat_A": {"[1-10]": 3.81, "[33-2]": 0.0}, "highest_hop": 3, "migration_barrier_eV": {"r²SCAN": 0.62, "PBEsol": 0.49, "RPBE": 0.5}}, "lowest_route_along_[33-2]": {"hops_in_a_repeat": 5, "repeat_A": {"[1-10]": 1.9, "[33-2]": 6.32}, "highest_hop": 7, "migration_barrier_eV": {"r²SCAN": 2.05, "PBEsol": 1.85, "RPBE": 1.7}}}], "result": {"in the perfect crystal": {"migration_barrier_eV": {"r²SCAN": 1.38, "PBEsol": 1.25, "RPBE": 1.2}}, "along [1-10]": {"migration_barrier_eV": {"r²SCAN": 0.62, "PBEsol": 0.49, "RPBE": 0.5}}, "along [33-2]": {"migration_barrier_eV": {"r²SCAN": 2.05, "PBEsol": 1.85, "RPBE": 1.7}}, "segregation_energy_eV_negative_if_bound": {"r²SCAN": -0.31, "PBEsol": -0.47, "RPBE": -0.5}, "easiest_top_over_the_lowest_state_in_the_perfect_crystal_eV": {"r²SCAN": 0.31, "PBEsol": 0.03, "RPBE": 0.0}, "easiest_direction_less_the_perfect_crystal_eV": {"r²SCAN": -0.76, "PBEsol": -0.75, "RPBE": -0.7}, "agreement": "The methods agree on the sign. In r²SCAN, PBEsol and RPBE the migration barrier is lower along the boundary. They span 0.06 eV, or 8% of the largest.", "with_the_segregation_energy_counted": {"about": "That difference plus the segregation energy is the change in the activation energy of the flux that this defect carries, while it's dilute and in equilibrium with the perfect crystal. A strongly bound one soon fills its sites, and then gains less. Another defect may carry more.", "easiest_direction_less_the_perfect_crystal_eV": {"r²SCAN": -1.08, "PBEsol": -1.22, "RPBE": -1.2}, "agreement": "The methods agree on the sign. In r²SCAN, PBEsol and RPBE that flux has a lower activation energy along the boundary. They span 0.14 eV, or 11% of the largest."}, "log10_rates": {"about": "The common logarithm of (kT/h) exp(−E/kT), per second, with that migration barrier as E. The prefactor is assumed, and entropies and correlation are left out, so it may be off by a few powers of ten. It's for a defect that is already there.", "at_100_C": {"easiest direction": {"r²SCAN": 4.5, "PBEsol": 6.3, "RPBE": 6.1, "spread": 1.8}, "perfect crystal": {"r²SCAN": -5.7, "PBEsol": -4.0, "RPBE": -3.3, "spread": 2.4}}, "at_400_C": {"easiest direction": {"r²SCAN": 8.5, "PBEsol": 9.5, "RPBE": 9.4, "spread": 1.0}, "perfect crystal": {"r²SCAN": 2.8, "PBEsol": 3.8, "RPBE": 4.2, "spread": 1.4}}}}, "structures": {"of": "the Si vacancy, at the boundary, relaxed in r²SCAN", "cell_A": [[5.7128, -6.3158, 0.0], [5.7128, 6.3158, 0.0], [0.0, 0.0, 23.3645]], "boundary_at_z_A": 11.68, "symbols": "Ni Ni Ni Ni Ni Ni Ni Ni Ni Si Si Si Si Si Si Si Si Si Si Si Si Ni Ni Ni Ni Ni Ni Ni Ni Ni Ni Ni Ni Ni Ni Ni Ni Ni Ni Ni Ni Ni Ni Ni Ni Ni Ni Ni Ni Ni Ni Ni Ni Ni Si Si Si Si Si Si Si Si Si Si Si Si Si Si Si Si Si Si Si Si Si Si Si Si Si Si Si Si Si Si Si Si Si Si Si Si Si Si Si Si Si Si Si Si Si Si Si Si Si Si Si Si Si Si Si Si Si Si Si Si Si Si Si Si Si Si Si Si Si Si Si", "lowest_form_A": [[1.74, 0.5, 0.0], [1.96, 3.96, 1.94], [1.96, 3.96, 21.42], [5.55, 0.5, 0.0], [5.77, 3.96, 1.94], [5.77, 3.96, 21.42], [9.36, 0.5, 0.0], [9.58, 3.96, 1.94], [9.58, 3.96, 21.42], [1.29, 2.95, 0.0], [3.23, 4.45, 0.0], [5.58, 6.23, 1.33], [5.58, 6.23, 22.03], [5.1, 2.95, 0.0], [7.04, 4.45, 0.0], [9.38, 6.23, 1.33], [9.38, 6.23, 22.03], [8.91, 2.95, 0.0], [10.85, 4.45, 0.0], [13.19, 6.23, 1.33], [13.19, 6.23, 22.03], [3.78, 1.08, 3.35], [3.81, 4.6, 5.14], [1.92, 1.72, 6.59], [1.93, 5.18, 8.36], [3.97, 2.35, 9.83], [3.81, 5.89, 11.68], [3.95, 2.35, 13.54], [1.92, 5.18, 15.0], [1.91, 1.71, 16.77], [3.81, 4.6, 18.22], [3.78, 1.08, 20.01], [7.6, 1.08, 3.35], [7.62, 4.6, 5.15], [5.69, 1.7, 6.53], [5.71, 5.26, 8.32], [7.43, 2.32, 9.72], [7.69, 5.6, 11.68], [7.41, 2.32, 13.63], [5.71, 5.26, 15.04], [5.69, 1.7, 16.84], [7.62, 4.6, 18.21], [7.6, 1.08, 20.01], [11.41, 1.09, 3.38], [11.43, 4.59, 5.16], [9.49, 1.72, 6.58], [9.52, 5.21, 8.36], [11.41, 2.35, 9.8], [11.51, 5.77, 11.68], [11.4, 2.35, 13.57], [9.52, 5.2, 15.0], [9.49, 1.72, 16.78], [11.43, 4.59, 18.21], [11.4, 1.09, 19.98], [1.86, 1.62, 2.1], [3.84, 3.44, 3.07], [1.9, 5.12, 3.87], [1.9, 0.54, 4.6], [3.79, 2.28, 5.36], [1.92, 4.01, 6.36], [3.8, 5.78, 7.13], [3.82, 1.17, 7.88], [1.95, 2.85, 8.72], [3.86, 4.71, 9.65], [0.1, 0.06, 10.41], [3.2, 3.4, 11.68], [0.1, 0.06, 12.96], [3.86, 4.71, 13.72], [1.94, 2.84, 14.64], [3.82, 1.17, 15.49], [3.8, 5.78, 16.24], [1.91, 4.01, 17.01], [3.78, 2.28, 18.0], [1.9, 0.54, 18.76], [1.9, 5.12, 19.49], [3.83, 3.43, 20.3], [1.85, 1.62, 21.27], [5.67, 1.62, 2.1], [7.65, 3.44, 3.07], [5.71, 5.13, 3.87], [5.7, 0.52, 4.57], [7.61, 2.28, 5.36], [5.71, 4.04, 6.31], [7.63, 5.78, 7.14], [7.59, 1.14, 7.83], [5.68, 2.94, 8.54], [7.61, 4.64, 9.59], [3.82, 0.08, 10.43], [5.76, 1.79, 11.66], [8.04, 3.24, 11.68], [3.82, 0.08, 12.94], [7.6, 4.64, 13.77], [5.67, 2.94, 14.83], [7.58, 1.14, 15.53], [7.63, 5.78, 16.23], [5.71, 4.04, 17.05], [7.6, 2.28, 18.0], [5.69, 0.52, 18.8], [5.71, 5.13, 19.5], [7.65, 3.44, 20.29], [5.67, 1.62, 21.27], [9.49, 1.62, 2.1], [11.46, 3.43, 3.08], [9.52, 5.12, 3.88], [9.5, 0.54, 4.59], [11.42, 2.28, 5.4], [9.53, 4.03, 6.36], [11.44, 5.75, 7.15], [11.42, 1.2, 7.85], [9.47, 2.85, 8.7], [11.42, 4.68, 9.63], [7.64, 0.11, 10.37], [10.06, 1.89, 11.68], [12.19, 3.41, 11.68], [7.64, 0.11, 13.0], [11.42, 4.68, 13.74], [9.46, 2.85, 14.66], [11.41, 1.2, 15.51], [11.43, 5.75, 16.22], [9.52, 4.02, 17.01], [11.41, 2.28, 17.96], [9.5, 0.54, 18.77], [9.52, 5.12, 19.49], [11.46, 3.43, 20.29], [9.48, 1.62, 21.27]], "top_of_the_easiest_route_A": [[1.74, 0.5, 0.0], [1.96, 3.96, 1.94], [1.96, 3.96, 21.42], [5.55, 0.5, 0.0], [5.77, 3.96, 1.94], [5.77, 3.96, 21.42], [9.36, 0.5, 0.0], [9.58, 3.96, 1.94], [9.58, 3.96, 21.42], [1.29, 2.95, 0.0], [3.23, 4.45, 0.0], [5.58, 6.23, 1.33], [5.58, 6.23, 22.03], [5.1, 2.95, 0.0], [7.04, 4.45, 0.0], [9.38, 6.23, 1.33], [9.38, 6.23, 22.03], [8.91, 2.95, 0.0], [10.85, 4.45, 0.0], [13.19, 6.23, 1.33], [13.19, 6.23, 22.03], [3.78, 1.08, 3.36], [3.81, 4.6, 5.15], [1.89, 1.72, 6.58], [1.9, 5.19, 8.35], [3.94, 2.36, 9.74], [3.72, 5.8, 11.68], [3.92, 2.36, 13.63], [1.89, 5.18, 15.02], [1.88, 1.72, 16.78], [3.8, 4.6, 18.22], [3.78, 1.08, 20.01], [7.6, 1.08, 3.35], [7.62, 4.6, 5.15], [5.71, 1.7, 6.53], [5.71, 5.25, 8.34], [7.61, 2.37, 9.67], [7.58, 5.83, 11.68], [7.57, 2.36, 13.7], [5.7, 5.25, 15.03], [5.7, 1.7, 16.84], [7.61, 4.6, 18.22], [7.6, 1.08, 20.02], [11.41, 1.09, 3.36], [11.42, 4.6, 5.15], [9.51, 1.72, 6.55], [9.52, 5.22, 8.34], [11.36, 2.3, 9.85], [11.4, 5.99, 11.68], [11.34, 2.3, 13.51], [9.51, 5.22, 15.02], [9.5, 1.72, 16.81], [11.42, 4.59, 18.21], [11.4, 1.09, 20.0], [1.86, 1.62, 2.09], [3.84, 3.43, 3.07], [1.9, 5.12, 3.87], [1.89, 0.54, 4.6], [3.79, 2.28, 5.37], [1.9, 4.02, 6.35], [3.79, 5.77, 7.13], [3.81, 1.18, 7.84], [1.89, 2.86, 8.72], [3.79, 4.69, 9.6], [-0.06, 0.02, 10.38], [3.32, 3.33, 11.68], [-0.06, 0.03, 12.98], [3.78, 4.69, 13.76], [1.87, 2.86, 14.64], [3.8, 1.17, 15.53], [3.78, 5.77, 16.24], [1.89, 4.02, 17.02], [3.78, 2.28, 18.0], [1.89, 0.54, 18.77], [1.89, 5.12, 19.49], [3.83, 3.43, 20.3], [1.86, 1.62, 21.27], [5.67, 1.62, 2.1], [7.65, 3.44, 3.07], [5.71, 5.13, 3.86], [5.7, 0.53, 4.57], [7.61, 2.28, 5.35], [5.71, 4.03, 6.32], [7.62, 5.78, 7.13], [7.61, 1.14, 7.81], [5.74, 2.91, 8.57], [7.61, 4.71, 9.6], [3.79, 0.1, 10.38], [5.47, 1.96, 11.7], [7.62, 3.33, 11.68], [3.78, 0.1, 12.99], [7.61, 4.7, 13.77], [5.71, 2.91, 14.81], [7.6, 1.14, 15.56], [7.61, 5.78, 16.24], [5.71, 4.03, 17.04], [7.6, 2.28, 18.01], [5.7, 0.52, 18.8], [5.7, 5.13, 19.5], [7.64, 3.44, 20.3], [5.67, 1.62, 21.27], [9.49, 1.62, 2.09], [11.45, 3.44, 3.07], [9.52, 5.13, 3.87], [9.51, 0.54, 4.58], [11.42, 2.29, 5.38], [9.52, 4.03, 6.34], [11.42, 5.75, 7.16], [11.41, 1.2, 7.86], [9.54, 2.9, 8.64], [11.4, 4.66, 9.74], [7.57, 0.11, 10.36], [9.77, 1.9, 11.66], [12.74, 1.96, 11.68], [7.57, 0.11, 13.0], [11.4, 4.65, 13.62], [9.52, 2.9, 14.71], [11.4, 1.2, 15.5], [11.41, 5.74, 16.2], [9.52, 4.03, 17.02], [11.41, 2.28, 17.99], [9.5, 0.53, 18.78], [9.51, 5.13, 19.49], [11.45, 3.44, 20.29], [9.48, 1.62, 21.27]]}, "run_times": ["search for forms and paths on the learned potential PET-MAD (125 atoms): 3,692 s on 16 vCPUs (AMD EPYC).", "r²SCAN relaxations of forms, paths and saddles in the DFT code, 46 runs (95 to 125 atoms): 99 to 2,256 s each on 8 vCPUs (AMD EPYC, AMD EPYC 9755, Intel Xeon).", "search for forms and paths on the learned potential PET-MAD, 16 runs (95 to 125 atoms): 4 to 2,617 s each on 8 vCPUs (AMD EPYC, Intel Xeon).", "r²SCAN single point, with a search for lower electronic states, in the DFT code, 18 runs (125 atoms): 291 to 1,097 s each on 16 vCPUs (AMD EPYC, Intel Xeon).", "PBEsol stresses of the perfect crystal, for its lattice, in the DFT code (3 atoms): 6 s on 16 vCPUs (AMD EPYC).", "PBEsol single point, with a search for lower electronic states, in the DFT code, 7 runs (95 to 126 atoms): 158 to 906 s each on 8 vCPUs (AMD EPYC, Intel Xeon).", "RPBE stresses of the perfect crystal, for its lattice, in the DFT code (3 atoms): 6 s on 16 vCPUs (AMD EPYC).", "RPBE single point, with a search for lower electronic states, in the DFT code, 7 runs (95 to 126 atoms): 197 to 578 s each on 8 vCPUs (AMD EPYC, Intel Xeon).", "r²SCAN single point, with a search for lower electronic states, in the DFT code (126 atoms): 26 s on one H200.", "r²SCAN single point, with a search for lower electronic states, in the DFT code, 10 runs (95 to 96 atoms): 284 to 520 s each on 8 vCPUs (AMD EPYC, Intel Xeon)."]}